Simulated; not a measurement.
{"material": "Pnma SrH₂(001) on P6₃/m Si₃N₄(0001)", "family": "junctions of semiconductors and insulators", "design": {"substrate": "Si3N4", "film": "SrH2", "fit": 1}, "method": "One abrupt interface between two stoichiometric slabs in vacuum, at 0 K, with the film strained to the substrate. Indices are on the axes of each space group's standard setting. Each crystal was relaxed beforehand in r²SCAN+rVV10 in VASP. The learned potential PET-MAD ranked its faces and endings, and with D3 chose the arrangement, and but for magnetic metals and some other magnets set the film's thinning and inner displacements and each slab's far face, which DFT holds as they are. r²SCAN+rVV10 in our DFT code (PAW, 480 eV, dipole correction) relaxed up to 6 Å on each side of the interface, and the same atoms of each slab alone, for up to three pairs of endings. The values are those of the pair with the highest work of separation less the cost of its two cuts, which is the potential's less what the bare slabs gain in DFT. Band edges are those of the unstrained bulk crystals in HSE06, plus any spin–orbit shift from r²SCAN in VASP, lined up by the atoms' potentials in each slab's middle, and followed to the interface along any field there.", "check_against_measurements": {"summary": "The valence offsets were compared with published measurements on 103 pairs, whatever face was measured, and the conduction offsets on 40, many of them derived from measured gaps. They were 0.91 and 0.93 eV off (root mean square). Half of the valence offsets were within 0.38 eV, but 19 missed by over 1 eV, and the worst by 3.9 eV. Sorted afterwards, those with a face that is said to be made neutral by a partly filled plane, or with a warning of a field, did no better than predicting no change, and those with a gap of over 6 eV were about 1.2 eV off. The work and the dipole are unchecked. About a fifth of the library was added after this comparison: most of its magnets, ordered alloys and semimetals, every crystal of over 24 atoms, and those with Pr, Nd or a noble gas.", "properties": {"valence offset": {"bar": "missed, with a mean error in a change of 0.92 eV, against a bar of 0.35 and 1.76 for predicting no change", "least_change_taken_as_resolved": "0.95 eV"}, "conduction offset": {"bar": "missed, with a mean error in a change of 0.70 eV, against a bar of 0.35 and 1.42 for predicting no change", "least_change_taken_as_resolved": "0.95 eV"}}}, "warnings": ["Nothing tests how far the two crystals would react in time, or whether this interface could be grown. Other faces, endings or oxygen contents can give very different values."], "caution": "Some of these results are doubtful; see the notes after them.", "substrate": {"formula": "Si3N4", "space_group": "P6_3/m", "lattice_lengths_A": [7.597, 7.597, 2.903], "face": "(0001)", "cells_in_the_ending": 1, "outer_planes_before_relaxing": "Si₃N₄, Si₃N₄ at 1.5 Å, Si₃N₄ at 2.9 Å", "on_the_relaxed_bare_face": "each element's outermost atom lies at a depth of 0.0 Å for N and 0.5 Å for Si", "hse06_gap_eV": 5.79, "r2scan_rvv10_gap_without_spin_orbit_coupling_eV": 4.97, "spin_orbit_coupling_included": false, "bare_ionisation_energy_eV": 6.82, "bare_electron_affinity_eV": 1.03}, "film": {"formula": "SrH2", "space_group": "Pnma", "lattice_lengths_A": [6.319, 3.831, 7.287], "face": "(001)", "cells_in_the_ending": 1, "outer_planes_before_relaxing": "H, Sr at 0.5 Å, H at 0.8 Å, H at 1.8 Å", "on_the_relaxed_bare_face": "each element's outermost atom lies at a depth of 0.0 Å for H and 0.4 Å for Sr", "note": "The lattice lengths are the unstrained crystal's, and the bare levels the strained film's.", "hse06_gap_eV": 4.21, "r2scan_rvv10_gap_without_spin_orbit_coupling_eV": 3.66, "spin_orbit_coupling_included": true, "bare_ionisation_energy_eV": 5.02, "bare_electron_affinity_eV": 0.81}, "fit": "2 cells of SrH₂(001) on 1 of Si₃N₄(0001), with [110] along [11-20], in 50.0 Å² and 151 atoms; the film is strained by +4.1% and −0.9% in the plane and −0.4% along its normal", "values": {"valence_offset_eV": -0.67, "conduction_offset_eV": -2.25, "work_of_separation_J_per_m2": 3.06, "shortest_distance_across_A": 1.52, "interface_dipole_eV": -2.47, "alignment": "staggered (type II), with the lower conduction edge in SrH₂ and the higher valence edge in Si₃N₄"}, "standard_errors": {}, "definitions": {"valence_offset_eV": "The film's valence edge less the substrate's.", "conduction_offset_eV": "The film's conduction edge less the substrate's.", "work_of_separation_J_per_m2": "The energy to part the interface into two relaxed slabs, with the film still strained.", "shortest_distance_across_A": "The shortest distance between an atom of the substrate and one of the film.", "interface_dipole_eV": "How far joining raises the film's levels against the substrate's, from where a common vacuum level puts them."}, "search": ["the learned potential PET-MAD, with D3's dispersion, relaxed 32 placings, and has a work of separation of 3.00 J/m² for this one", "Si₃N₄ ends, before relaxing and in one cell of its face, in Si₃N₄, Si₃N₄ at 1.5 Å, Si₃N₄ at 2.9 Å", "SrH₂ ends, before relaxing and in one cell of its face, in H, Sr at 0.5 Å, H at 0.8 Å, H at 1.8 Å"], "other_endings": [], "bonding": "shortest distance across 1.52 Å (H–Si, the film's atom first); contacts within 1.17 times their covalent radii and 0.7 Å of both atoms' shortest: H–Si 6.0 per nm² at 1.52–1.53 Å, Sr–N 12.0 per nm² at 2.58–2.84 Å, Sr–Si 4.0 per nm² at 3.16–3.21 Å", "structure": {"cell_A": [[7.597, 0.0, 0.0], [-3.799, 6.579, 0.0], [0.0, 0.0, 50.4]], "symbols": "Si Si Si N N N N Si Si Si N N N N Si Si Si N N N N Si Si Si N N N N Si Si Si N N N N Si Si Si N N N N Si Si Si N N N N Si Si Si N N N N Si Si Si N N N N Si Si Si N N N N Si Si Si N N N N Si Si Si N N N N Si Si Si N N N N H Sr H H Sr H H Sr H H Sr H H Sr H H Sr H H Sr H H Sr H H Sr H H Sr H H Sr H H Sr H H Sr H H Sr H H Sr H H Sr H H Sr H H Sr H H Sr H H Sr H", "substrate_atoms": 91, "positions_from_the_learned_potential_A": [[0.04, 2.71, 7.87], [-1.48, 5.19, 7.88], [1.43, 5.27, 7.87], [-0.0, 4.39, 7.41], [1.41, 1.93, 7.61], [4.76, 4.4, 7.6], [5.22, 0.26, 7.6], [3.98, 3.91, 9.01], [5.19, 1.18, 9.01], [2.23, 1.5, 9.01], [3.8, 2.19, 9.06], [2.34, 4.55, 9.1], [-1.04, 2.27, 9.1], [-1.32, 6.34, 9.11], [-0.19, 2.65, 10.58], [-1.41, 5.41, 10.58], [1.59, 5.1, 10.58], [-0.0, 4.39, 10.52], [1.38, 1.91, 10.53], [4.76, 4.43, 10.53], [5.25, 0.24, 10.53], [4.01, 3.91, 11.99], [5.18, 1.16, 11.99], [2.21, 1.52, 11.99], [3.8, 2.19, 11.99], [2.42, 4.6, 12.0], [-1.02, 2.19, 12.0], [-1.39, 6.37, 12.0], [-0.22, 2.67, 13.44], [-1.38, 5.43, 13.44], [1.59, 5.06, 13.44], [-0.0, 4.39, 13.44], [1.37, 1.97, 13.44], [4.82, 4.41, 13.44], [5.2, 0.2, 13.44], [4.01, 3.91, 14.9], [5.18, 1.15, 14.9], [2.21, 1.52, 14.9], [3.8, 2.19, 14.9], [2.43, 4.61, 14.9], [-1.02, 2.17, 14.9], [-1.41, 6.38, 14.9], [-0.22, 2.67, 16.35], [-1.38, 5.43, 16.35], [1.59, 5.06, 16.35], [-0.0, 4.39, 16.35], [1.37, 1.97, 16.35], [4.82, 4.41, 16.35], [5.2, 0.2, 16.35], [4.01, 3.91, 17.8], [5.18, 1.15, 17.8], [2.21, 1.52, 17.8], [3.8, 2.19, 17.8], [2.43, 4.61, 17.8], [-1.02, 2.17, 17.8], [-1.41, 6.38, 17.8], [-0.22, 2.67, 19.25], [-1.38, 5.43, 19.25], [1.59, 5.06, 19.25], [-0.0, 4.39, 19.25], [1.37, 1.97, 19.25], [4.82, 4.41, 19.25], [5.2, 0.2, 19.25], [4.01, 3.91, 20.7], [5.18, 1.15, 20.71], [2.21, 1.52, 20.7], [3.8, 2.19, 20.73], [2.43, 4.61, 20.69], [-1.02, 2.17, 20.69], [-1.4, 6.37, 20.69], [-0.2, 2.66, 22.13], [-1.37, 5.41, 22.12], [1.59, 5.08, 22.13], [0.01, 4.38, 22.15], [1.38, 1.94, 22.15], [4.81, 4.41, 22.14], [5.22, 0.22, 22.17], [4.03, 3.94, 23.63], [5.2, 1.15, 23.68], [2.19, 1.49, 23.63], [3.8, 2.2, 23.76], [2.4, 4.56, 23.57], [-1.05, 2.24, 23.57], [-1.32, 6.36, 23.55], [-0.13, 2.67, 24.97], [-1.38, 5.35, 24.95], [1.56, 5.14, 24.96], [0.02, 4.38, 25.2], [1.33, 1.86, 25.05], [4.78, 4.49, 25.05], [5.32, 0.21, 25.09], [0.95, 3.98, 42.99], [0.67, 6.34, 42.61], [2.37, 0.97, 42.58], [4.76, 1.78, 41.39], [2.64, 3.01, 41.25], [1.93, 5.61, 40.63], [2.92, 0.66, 39.62], [5.52, 1.35, 39.17], [1.99, 3.39, 38.89], [1.32, 5.97, 37.87], [1.58, 1.43, 37.56], [4.19, 2.12, 37.11], [1.34, 3.76, 36.03], [0.63, 6.37, 35.59], [2.27, 1.03, 35.28], [4.83, 1.75, 34.24], [2.68, 2.99, 33.93], [1.96, 5.6, 33.48], [2.91, 0.67, 32.41], [5.52, 1.35, 31.96], [1.98, 3.39, 31.65], [1.3, 5.97, 30.62], [1.58, 1.45, 30.31], [4.17, 2.19, 29.99], [1.14, 3.83, 28.8], [0.52, 6.28, 28.38], [2.24, 0.99, 28.05], [5.02, 1.61, 27.57], [3.37, 2.6, 26.39], [2.3, 4.69, 26.22], [6.65, 0.69, 42.99], [-1.22, 3.05, 42.61], [4.27, 4.26, 42.58], [-0.94, 5.07, 41.39], [-3.06, 6.3, 41.25], [0.03, 2.32, 40.63], [4.82, 3.95, 39.62], [-0.18, 4.64, 39.17], [0.09, 0.1, 38.89], [-0.58, 2.68, 37.87], [3.48, 4.72, 37.56], [-1.51, 5.4, 37.11], [7.04, 0.47, 36.03], [-1.27, 3.08, 35.59], [4.17, 4.32, 35.28], [-0.86, 5.04, 34.24], [-3.02, 6.28, 33.93], [0.06, 2.31, 33.48], [4.81, 3.96, 32.41], [-0.17, 4.64, 31.96], [0.08, 0.1, 31.65], [-0.56, 2.66, 30.68], [3.44, 4.74, 30.3], [-1.42, 5.35, 29.85], [6.97, 0.47, 28.88], [-1.31, 3.12, 28.52], [4.24, 4.4, 28.03], [-1.3, 6.27, 26.14], [-3.66, 6.55, 26.54], [-0.91, 2.23, 26.19]], "relaxed_positions_A": [[0.04, 2.71, 7.87], [-1.48, 5.19, 7.88], [1.43, 5.27, 7.87], [-0.0, 4.39, 7.41], [1.41, 1.93, 7.61], [4.76, 4.4, 7.6], [5.22, 0.26, 7.6], [3.98, 3.91, 9.01], [5.19, 1.18, 9.01], [2.23, 1.5, 9.01], [3.8, 2.19, 9.06], [2.34, 4.55, 9.1], [-1.04, 2.27, 9.1], [-1.32, 6.34, 9.11], [-0.19, 2.65, 10.58], [-1.41, 5.41, 10.58], [1.59, 5.1, 10.58], [-0.0, 4.39, 10.52], [1.38, 1.91, 10.53], [4.76, 4.43, 10.53], [5.25, 0.24, 10.53], [4.01, 3.91, 11.99], [5.18, 1.16, 11.99], [2.21, 1.52, 11.99], [3.8, 2.19, 11.99], [2.42, 4.6, 12.0], [-1.02, 2.19, 12.0], [-1.39, 6.37, 12.0], [-0.22, 2.67, 13.44], [-1.38, 5.43, 13.44], [1.59, 5.06, 13.44], [0.0, 4.39, 13.44], [1.37, 1.97, 13.44], [4.82, 4.41, 13.44], [5.2, 0.2, 13.44], [4.01, 3.91, 14.9], [5.18, 1.15, 14.9], [2.21, 1.52, 14.9], [3.8, 2.19, 14.9], [2.43, 4.61, 14.9], [-1.02, 2.17, 14.9], [-1.41, 6.38, 14.9], [-0.22, 2.67, 16.35], [-1.38, 5.43, 16.35], [1.59, 5.06, 16.35], [0.0, 4.39, 16.35], [1.37, 1.97, 16.35], [4.82, 4.41, 16.35], [5.2, 0.2, 16.35], [4.01, 3.91, 17.8], [5.18, 1.15, 17.8], [2.21, 1.52, 17.8], [3.8, 2.19, 17.8], [2.43, 4.61, 17.8], [-1.02, 2.17, 17.8], [-1.41, 6.38, 17.8], [-0.22, 2.67, 19.25], [-1.38, 5.43, 19.25], [1.59, 5.06, 19.25], [0.0, 4.39, 19.25], [1.37, 1.97, 19.25], [4.82, 4.41, 19.25], [5.2, 0.2, 19.25], [4.01, 3.91, 20.7], [5.18, 1.15, 20.72], [2.21, 1.52, 20.71], [3.8, 2.19, 20.73], [2.42, 4.61, 20.7], [-1.02, 2.18, 20.7], [-1.4, 6.37, 20.69], [-0.2, 2.67, 22.14], [-1.38, 5.42, 22.13], [1.59, 5.08, 22.14], [0.01, 4.38, 22.17], [1.38, 1.94, 22.16], [4.8, 4.41, 22.15], [5.22, 0.23, 22.18], [4.02, 3.95, 23.64], [5.2, 1.15, 23.69], [2.18, 1.49, 23.64], [3.79, 2.21, 23.78], [2.39, 4.56, 23.59], [-1.05, 2.25, 23.59], [-1.33, 6.36, 23.57], [-0.14, 2.68, 25.0], [-1.38, 5.36, 24.97], [1.56, 5.14, 24.99], [0.02, 4.38, 25.24], [1.32, 1.86, 25.07], [4.78, 4.5, 25.07], [5.32, 0.22, 25.11], [0.95, 3.97, 43.05], [0.67, 6.32, 42.67], [2.37, 0.95, 42.63], [4.75, 1.77, 41.45], [2.64, 3.0, 41.31], [1.93, 5.6, 40.68], [2.92, 0.64, 39.68], [5.52, 1.34, 39.23], [1.99, 3.38, 38.95], [1.32, 5.96, 37.92], [1.58, 1.42, 37.61], [4.19, 2.1, 37.17], [1.34, 3.75, 36.09], [0.63, 6.35, 35.64], [2.27, 1.02, 35.33], [4.83, 1.74, 34.3], [2.67, 2.98, 33.99], [1.96, 5.59, 33.54], [2.91, 0.66, 32.46], [5.52, 1.34, 32.02], [1.98, 3.38, 31.71], [1.28, 5.96, 30.64], [1.59, 1.43, 30.34], [4.18, 2.19, 30.02], [1.18, 3.77, 28.82], [0.52, 6.23, 28.38], [2.24, 0.95, 28.05], [5.07, 1.55, 27.58], [3.41, 2.56, 26.41], [2.31, 4.69, 26.24], [6.65, 0.68, 43.05], [-1.23, 3.03, 42.67], [4.27, 4.24, 42.63], [-0.94, 5.06, 41.45], [-3.06, 6.28, 41.31], [0.03, 2.31, 40.68], [4.82, 3.93, 39.68], [-0.18, 4.63, 39.23], [0.09, 0.09, 38.95], [-0.58, 2.67, 37.92], [3.48, 4.71, 37.61], [-1.51, 5.39, 37.17], [7.04, 0.46, 36.09], [-1.27, 3.07, 35.64], [4.17, 4.31, 35.33], [-0.87, 5.02, 34.3], [-3.02, 6.27, 33.99], [0.06, 2.3, 33.54], [4.81, 3.94, 32.46], [-0.18, 4.63, 32.02], [0.08, 0.09, 31.71], [-0.55, 2.64, 30.74], [3.44, 4.73, 30.33], [-1.46, 5.35, 29.9], [6.97, 0.47, 28.93], [-1.31, 3.09, 28.58], [4.25, 4.39, 28.03], [-1.31, 6.29, 26.17], [-3.65, 6.57, 26.57], [-0.94, 2.24, 26.21]], "largest_force_eV_per_A": 0.026}, "notes_on_the_results": {"warnings": ["The joined cell has rearranged, moving an atom of H in SrH₂ by 1.6 Å, and another search could end elsewhere."]}, "run_times": ["structure search with the learned potential PET-MAD and D3 (151 atoms): 529 s on 16 vCPUs (AMD EPYC).", "r²SCAN+rVV10 potentials and edges of a bulk crystal in our DFT code, 2 runs (12 to 14 atoms): 6 to 7 s each on 16 vCPUs (AMD EPYC, Intel Xeon).", "HSE06 band edges of a bulk crystal in our DFT code, 2 runs (12 to 14 atoms): 5 to 12 s each on 16 vCPUs (AMD EPYC).", "r²SCAN+rVV10 relaxation of a slab in our DFT code, 3 runs (60 to 151 atoms): 70 to 535 s each on 16 vCPUs (AMD EPYC, Intel Xeon).", "r²SCAN+rVV10 single point of a slab in our DFT code, 3 runs (60 to 151 atoms): 31 to 236 s each on 16 vCPUs (AMD EPYC, Intel Xeon)."]}